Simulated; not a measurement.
{"material": "R-3m NaInSe₂(01-12) on Pnma BaCu₂S₂(101)", "family": "junctions of semiconductors and insulators", "design": {"substrate": "BaCu2S2", "film": "NaInSe2", "fit": 1}, "method": "One abrupt interface between two stoichiometric slabs in vacuum, at 0 K, with the film strained to the substrate. Indices are on the axes of each space group's standard setting. Each crystal was relaxed beforehand in r²SCAN+rVV10 in VASP. The learned potential PET-MAD ranked its faces and endings, and with D3 chose the arrangement, and but for magnetic metals and some other magnets set the film's thinning and inner displacements and each slab's far face, which DFT holds as they are. r²SCAN+rVV10 in our DFT code (PAW, 480 eV, dipole correction) relaxed up to 6 Å on each side of the interface, and the same atoms of each slab alone, for up to three pairs of endings. The values are those of the pair with the highest work of separation less the cost of its two cuts, which is the potential's less what the bare slabs gain in DFT. Band edges are those of the unstrained bulk crystals in HSE06, plus any spin–orbit shift from r²SCAN in VASP, lined up by the atoms' potentials in each slab's middle, and followed to the interface along any field there.", "check_against_measurements": {"summary": "The valence offsets were compared with published measurements on 103 pairs, whatever face was measured, and the conduction offsets on 40, many of them derived from measured gaps. They were 0.91 and 0.93 eV off (root mean square). Half of the valence offsets were within 0.38 eV, but 19 missed by over 1 eV, and the worst by 3.9 eV. Sorted afterwards, those with a face that is said to be made neutral by a partly filled plane, or with a warning of a field, did no better than predicting no change, and those with a gap of over 6 eV were about 1.2 eV off. The work and the dipole are unchecked. About a fifth of the library was added after this comparison: most of its magnets, ordered alloys and semimetals, every crystal of over 24 atoms, and those with Pr, Nd or a noble gas.", "properties": {"valence offset": {"bar": "missed, with a mean error in a change of 0.92 eV, against a bar of 0.35 and 1.76 for predicting no change", "least_change_taken_as_resolved": "0.95 eV"}, "conduction offset": {"bar": "missed, with a mean error in a change of 0.70 eV, against a bar of 0.35 and 1.42 for predicting no change", "least_change_taken_as_resolved": "0.95 eV"}}}, "known_limit": "Our DFT code often warns that a k-mesh, which is shifted off Γ, lacks the crystal's symmetry. For 107 bulk crystals with that warning, the HSE06 gaps were within 0.1 eV of VASP's. Its effect on the slabs is untested.", "warnings": ["Nothing tests how far the two crystals would react in time, or whether this interface could be grown. Other faces, endings or oxygen contents can give very different values."], "caution": "Some of these results are doubtful; see the notes after them.", "substrate": {"formula": "BaCu2S2", "space_group": "Pnma", "lattice_lengths_A": [9.189, 4.003, 10.32], "face": "(101)", "cells_in_the_ending": 1, "outer_planes_before_relaxing": "CuS, S at 0.6 Å, BaCu at 0.9 Å, BaCu at 1.8 Å", "on_the_relaxed_bare_face": "each element's outermost atom lies at a depth of 0.0 Å for S, 0.6 Å for Cu and 0.9 Å for Ba", "hse06_gap_eV": 2.03, "r2scan_rvv10_gap_without_spin_orbit_coupling_eV": 1.29, "spin_orbit_coupling_included": true, "bare_ionisation_energy_eV": 5.08, "bare_electron_affinity_eV": 3.05}, "film": {"formula": "NaInSe2", "space_group": "R-3m", "lattice_lengths_A": [3.979, 3.979, 20.692], "face": "(01-12)", "cells_in_the_ending": 1, "outer_planes_before_relaxing": "Se, NaIn at 1.6 Å (the cut goes through a plane of Se₂, and leaves it partly filled, with Se)", "on_the_relaxed_bare_face": "each element's outermost atom lies at a depth of 0.0 Å for Se, 1.5 Å for Na and 1.6 Å for In", "note": "The lattice lengths are the unstrained crystal's, and the bare levels the strained film's.", "hse06_gap_eV": 1.78, "r2scan_rvv10_gap_without_spin_orbit_coupling_eV": 1.46, "spin_orbit_coupling_included": true, "bare_ionisation_energy_eV": 6.5, "bare_electron_affinity_eV": 4.72}, "fit": "2 cells of NaInSe₂(01-12) on 1 of BaCu₂S₂(101), with [2-1-10] along [010], in 55.3 Å² and 136 atoms; the film is strained by +0.6% and −5.0% in the plane and +1.6% along its normal", "values": {"valence_offset_eV": -1.29, "conduction_offset_eV": -1.54, "work_of_separation_J_per_m2": 1.12, "shortest_distance_across_A": 2.41, "interface_dipole_eV": 0.13, "alignment": "staggered (type II), with the lower conduction edge in NaInSe₂ and the higher valence edge in BaCu₂S₂"}, "standard_errors": {"valence_offset_eV": 0.2, "conduction_offset_eV": 0.2, "interface_dipole_eV": 0.2}, "definitions": {"valence_offset_eV": "The film's valence edge less the substrate's.", "conduction_offset_eV": "The film's conduction edge less the substrate's.", "work_of_separation_J_per_m2": "The energy to part the interface into two relaxed slabs, with the film still strained.", "shortest_distance_across_A": "The shortest distance between an atom of the substrate and one of the film.", "interface_dipole_eV": "How far joining raises the film's levels against the substrate's, from where a common vacuum level puts them.", "standard_errors": "Rough allowances for tied endings, a field in a slab, charge in r²SCAN's bands or a semimetal's gap on the k-mesh. They aren't statistical, and leave out the method's own error."}, "search": ["the learned potential PET-MAD, with D3's dispersion, relaxed 48 placings of 3 pairs of endings, and has a work of separation of 1.20 J/m² for this one", "BaCu₂S₂ ends, before relaxing and in one cell of its face, in CuS, S at 0.6 Å, BaCu at 0.9 Å, BaCu at 1.8 Å", "NaInSe₂ ends, before relaxing and in one cell of its face, in Se, NaIn at 1.6 Å (the cut goes through a plane of Se₂, and leaves it partly filled, with Se)"], "other_endings": ["in the same DFT with BaCu₂S₂ ending in S₂, BaCu at 0.6 Å, Cu at 1.0 Å, Cu at 1.5 Å, which ranks 0.09 J/m² behind: valence offset −1.39 eV, conduction offset −1.64 eV, dipole +0.29 eV and work of separation 1.02 J/m², with a bare ionisation energy of 4.83 eV for BaCu₂S₂ and Se–Cu nearest across (its joined cell's furthest atom, of Se, moved 0.75 Å; less sure, for a field in a slab and charge in r²SCAN's own bands)", "in the same DFT with BaCu₂S₂ ending in S, BaCu at 1.2 Å, CuS at 2.1 Å, S₂ at 3.1 Å, which ranks 0.44 J/m² behind: valence offset −0.23 eV, conduction offset −0.48 eV, dipole +1.15 eV and work of separation 0.71 J/m², with a bare ionisation energy of 5.13 eV for BaCu₂S₂ and Se–Cu nearest across (its joined cell's furthest atom, of S, moved 0.87 Å)"], "bonding": "shortest distance across 2.41 Å (Se–Cu, the film's atom first); contacts within 1.17 times their covalent radii and 0.7 Å of both atoms' shortest: Se–Cu 3.6 per nm² at 2.41–2.46 Å, Na–S 5.4 per nm² at 2.78–2.98 Å, Na–Cu 3.6 per nm² at 2.87–2.88 Å", "structure": {"cell_A": [[4.003, 0.0, 0.0], [0.0, 13.818, 0.0], [0.0, 0.0, 64.0]], "symbols": "S S Cu Ba Cu Cu Ba Cu S S S Cu S Ba Cu Cu Ba S Cu S S S Cu Ba Cu Cu Ba Cu S S S Cu S Ba Cu Cu Ba S Cu S S S Cu Ba Cu Cu Ba Cu S S S Cu S Ba Cu Cu Ba S Cu S S S Cu Ba Cu Cu Ba Cu S S S Cu S Ba Cu Cu Ba S Cu S Se Na In Se Se Na In Se Se Na In Se Se Na In Se Se Na In Se Se Na In Se Se Na In Se Se Na In Se Se Na In Se Se Na In Se Se Na In Se Se Na In Se Se Na In Se Se Na In Se", "substrate_atoms": 80, "positions_from_the_learned_potential_A": [[1.01, 13.59, 6.67], [3.0, 6.07, 7.01], [3.01, 0.64, 7.22], [1.0, 3.64, 7.39], [3.0, 8.12, 7.97], [1.0, 6.6, 8.15], [3.0, 11.53, 8.39], [1.01, 0.48, 8.88], [1.0, 9.06, 8.79], [3.0, 1.94, 9.2], [1.0, 5.17, 10.05], [3.0, 4.0, 10.21], [1.0, 12.66, 10.53], [3.0, 7.3, 10.95], [1.0, 10.15, 10.89], [3.0, 12.63, 11.73], [1.0, 1.68, 11.77], [3.0, 10.15, 12.14], [1.0, 5.04, 12.49], [3.0, 3.86, 12.7], [1.0, 7.19, 13.49], [3.0, 0.05, 13.75], [3.0, 8.53, 13.91], [1.0, 11.32, 14.2], [3.0, 2.3, 14.51], [1.0, 0.62, 15.03], [3.0, 5.42, 15.34], [1.0, 8.2, 15.63], [1.0, 2.87, 15.79], [3.0, 9.54, 16.05], [1.0, 12.87, 16.84], [3.0, 11.69, 17.04], [1.0, 6.58, 17.4], [3.0, 1.23, 17.77], [1.0, 4.1, 17.81], [3.0, 6.52, 18.59], [1.0, 9.39, 18.64], [3.0, 4.04, 19.0], [1.0, 12.75, 19.36], [3.0, 11.57, 19.56], [1.0, 1.08, 20.35], [3.0, 7.76, 20.62], [3.0, 2.42, 20.77], [1.0, 5.21, 21.06], [3.0, 10.0, 21.37], [1.0, 8.33, 21.89], [3.0, 13.12, 22.2], [1.0, 2.09, 22.5], [1.0, 10.57, 22.65], [3.0, 3.43, 22.91], [1.0, 6.76, 23.71], [3.0, 5.58, 23.91], [1.0, 0.47, 24.26], [3.0, 8.94, 24.63], [1.0, 11.81, 24.67], [3.0, 0.41, 25.46], [1.0, 3.28, 25.5], [3.0, 11.75, 25.86], [1.0, 6.64, 26.22], [3.0, 5.46, 26.42], [1.0, 8.79, 27.21], [3.0, 1.65, 27.48], [3.0, 10.13, 27.63], [1.0, 12.91, 27.93], [2.98, 3.9, 28.23], [0.99, 2.22, 28.73], [3.01, 6.96, 29.12], [1.01, 9.8, 29.33], [0.97, 4.42, 29.5], [3.03, 11.18, 29.73], [0.99, 0.71, 30.55], [3.01, 13.39, 30.82], [1.02, 8.22, 31.08], [2.93, 2.97, 31.55], [0.9, 6.14, 32.21], [2.98, 7.87, 32.33], [1.09, 11.06, 32.25], [2.88, 5.62, 33.12], [1.02, 0.45, 32.97], [3.01, 13.14, 33.29], [0.25, 4.58, 57.33], [0.25, 0.13, 55.77], [2.25, 3.95, 55.74], [0.23, 2.59, 54.2], [2.24, 5.92, 53.93], [2.24, 1.36, 52.4], [0.24, 4.74, 52.42], [2.24, 3.71, 50.82], [0.24, 13.8, 50.7], [0.24, 2.36, 49.1], [2.24, 5.82, 49.1], [0.24, 4.75, 47.5], [2.24, 1.01, 47.38], [2.24, 3.4, 45.78], [0.24, 13.76, 45.77], [2.24, 5.78, 44.17], [0.24, 2.05, 44.06], [0.24, 4.43, 42.45], [2.24, 0.98, 42.45], [0.24, 13.73, 40.85], [2.24, 3.08, 40.73], [2.31, 5.48, 39.2], [0.29, 2.05, 39.15], [2.37, 0.96, 37.54], [0.35, 4.32, 37.36], [0.38, 13.6, 35.68], [2.57, 3.07, 35.92], [0.72, 2.48, 34.22], [0.25, 11.48, 57.33], [0.25, 7.03, 55.77], [2.25, 10.86, 55.74], [0.23, 9.5, 54.2], [2.24, 12.82, 53.93], [2.24, 8.27, 52.4], [0.24, 11.65, 52.42], [2.24, 10.62, 50.82], [0.24, 6.89, 50.7], [0.24, 9.27, 49.1], [2.24, 12.73, 49.1], [0.24, 11.66, 47.5], [2.24, 7.92, 47.38], [2.24, 10.31, 45.78], [0.24, 6.85, 45.77], [2.24, 12.69, 44.17], [0.24, 8.96, 44.06], [0.24, 11.34, 42.45], [2.24, 7.89, 42.45], [0.24, 6.82, 40.85], [2.24, 9.99, 40.73], [2.17, 12.42, 39.21], [0.17, 8.91, 39.17], [2.07, 7.81, 37.6], [0.11, 11.22, 37.37], [0.73, 6.46, 35.15], [1.95, 9.92, 36.08], [3.61, 9.2, 34.29]], "relaxed_positions_A": [[1.01, 13.59, 6.67], [3.0, 6.07, 7.01], [3.01, 0.64, 7.22], [1.0, 3.64, 7.39], [3.0, 8.12, 7.97], [1.0, 6.6, 8.15], [3.0, 11.53, 8.39], [1.01, 0.48, 8.88], [1.0, 9.06, 8.79], [3.0, 1.94, 9.2], [1.0, 5.17, 10.05], [3.0, 4.0, 10.21], [1.0, 12.66, 10.53], [3.0, 7.3, 10.95], [1.0, 10.15, 10.89], [3.0, 12.63, 11.73], [1.0, 1.68, 11.77], [3.0, 10.15, 12.14], [1.0, 5.04, 12.49], [3.0, 3.86, 12.7], [1.0, 7.19, 13.49], [3.0, 0.05, 13.75], [3.0, 8.53, 13.91], [1.0, 11.32, 14.2], [3.0, 2.3, 14.51], [1.0, 0.62, 15.03], [3.0, 5.42, 15.34], [1.0, 8.2, 15.63], [1.0, 2.87, 15.79], [3.0, 9.54, 16.05], [1.0, 12.87, 16.84], [3.0, 11.69, 17.04], [1.0, 6.58, 17.4], [3.0, 1.23, 17.77], [1.0, 4.1, 17.81], [3.0, 6.52, 18.59], [1.0, 9.39, 18.64], [3.0, 4.04, 19.0], [1.0, 12.75, 19.36], [3.0, 11.57, 19.56], [1.0, 1.08, 20.35], [3.0, 7.76, 20.62], [3.0, 2.42, 20.77], [1.0, 5.21, 21.06], [3.0, 10.0, 21.37], [1.0, 8.33, 21.89], [3.0, 13.12, 22.2], [1.0, 2.09, 22.5], [1.0, 10.57, 22.65], [3.0, 3.43, 22.91], [1.0, 6.76, 23.71], [3.0, 5.58, 23.91], [1.0, 0.47, 24.26], [3.0, 8.94, 24.63], [1.0, 11.81, 24.67], [3.0, 0.41, 25.46], [1.0, 3.28, 25.5], [3.0, 11.75, 25.86], [1.0, 6.64, 26.22], [3.0, 5.46, 26.42], [1.0, 8.79, 27.21], [3.0, 1.65, 27.48], [3.0, 10.13, 27.63], [1.0, 12.91, 27.93], [2.98, 3.89, 28.21], [0.99, 2.25, 28.73], [3.02, 6.98, 29.09], [1.01, 9.8, 29.32], [0.97, 4.44, 29.49], [3.02, 11.17, 29.76], [0.99, 0.72, 30.55], [3.0, 13.41, 30.9], [1.05, 8.19, 31.12], [2.94, 3.02, 31.51], [0.86, 6.15, 32.33], [2.98, 7.85, 32.37], [1.04, 11.03, 32.24], [2.84, 5.6, 33.25], [0.97, 0.4, 32.9], [2.95, 13.07, 33.38], [0.26, 4.62, 57.36], [0.26, 0.17, 55.8], [2.26, 4.0, 55.76], [0.24, 2.64, 54.23], [2.25, 5.96, 53.95], [2.24, 1.41, 52.43], [0.25, 4.79, 52.45], [2.25, 3.76, 50.85], [0.24, 13.85, 50.73], [0.24, 2.41, 49.13], [2.25, 5.87, 49.12], [0.24, 4.8, 47.52], [2.25, 1.06, 47.4], [2.24, 3.45, 45.8], [0.24, 13.81, 45.8], [2.25, 5.83, 44.2], [0.24, 2.1, 44.08], [0.24, 4.48, 42.48], [2.25, 1.03, 42.48], [0.24, 13.78, 40.88], [2.25, 3.13, 40.76], [2.33, 5.5, 39.19], [0.32, 2.1, 39.13], [2.39, 1.01, 37.56], [0.35, 4.33, 37.38], [0.46, 13.57, 35.65], [2.61, 3.1, 35.85], [0.71, 2.41, 34.22], [0.26, 11.53, 57.36], [0.26, 7.08, 55.8], [2.26, 10.91, 55.76], [0.24, 9.55, 54.23], [2.25, 12.87, 53.95], [2.24, 8.32, 52.43], [0.25, 11.7, 52.45], [2.25, 10.67, 50.85], [0.24, 6.94, 50.73], [0.24, 9.32, 49.13], [2.25, 12.78, 49.12], [0.24, 11.71, 47.52], [2.25, 7.97, 47.4], [2.24, 10.36, 45.8], [0.24, 6.9, 45.8], [2.25, 12.74, 44.2], [0.24, 9.01, 44.08], [0.24, 11.39, 42.48], [2.25, 7.94, 42.48], [0.24, 6.87, 40.88], [2.25, 10.04, 40.76], [2.18, 12.46, 39.2], [0.16, 8.96, 39.17], [2.08, 7.84, 37.64], [0.13, 11.23, 37.42], [0.75, 6.43, 35.2], [1.92, 9.91, 36.04], [3.67, 9.12, 34.36]], "largest_force_eV_per_A": 0.018}, "notes_on_the_results": {"warnings": ["The slab of BaCu₂S₂ carries a field, by which its levels are put 0.14 eV higher at the interface than in its middle. The values are less sure for that.", "NaInSe₂'s bare levels, and so the dipole, are those of its partly filled plane, and may be far from a real surface's. So may the line-up, where the crystals hardly bond.", "In r²SCAN's narrower gaps the two crystals' bands overlap, so charge that passes between them may make the offsets too small."]}, "run_times": ["structure search with the learned potential PET-MAD and D3 (136 atoms): 234 s on 16 vCPUs (Intel Xeon).", "r²SCAN+rVV10 potentials and edges of a bulk crystal in our DFT code, 2 runs (4 to 20 atoms): 8 to 10 s each on 16 vCPUs (AMD EPYC).", "HSE06 band edges of a bulk crystal in our DFT code (20 atoms): 9 s on 60 vCPUs (AMD EPYC).", "HSE06 band edges of a bulk crystal in our DFT code (4 atoms): 7 s on 16 vCPUs (AMD EPYC).", "r²SCAN+rVV10 relaxation of a slab in our DFT code, 7 runs (56 to 136 atoms): 124 to 802 s each on 16 vCPUs (Intel Xeon).", "r²SCAN+rVV10 single point of a slab in our DFT code, 7 runs (56 to 136 atoms): 49 to 499 s each on 16 vCPUs (AMD EPYC, Intel Xeon)."]}